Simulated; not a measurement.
{"formula": "Sr2Ga2SiO7", "space_group": "P2_1", "property": "effective masses", "method": {"name": "r²SCAN without spin–orbit coupling or phonons, as the bare bands' conductivity masses, averaged over each edge's carriers at 300 K", "program": "The DFT code and BoltzTraP2 26.3.1", "known_error": "We have no test on bands as narrow as its holes', whose masses depend strongly on the functional, and whose real carriers often hop as small polarons, while in our tests the electrons' masses of 12 semiconductors were 8% off HSE06's."}, "notes": ["A carrier's mass is the harmonic mean over directions.", "The distance to the next band is the least at one k-point, among the states within 0.1 eV of the edge.", "Coordinates of k are in the reciprocal axes of the conventional cell.", "The remaining notes are on the crystal's structure and ground state.", "The gap in r²SCAN is typically 20 to 30% too narrow, by our tests."], "values": {"electron_mass_mₑ": 0.43, "electron_masses_by_direction_mₑ": {"along b": 0.41, "at 4° from the normal to the ab plane": 0.42, "at 4° from a": 0.46}, "electron_density_of_states_mass_mₑ": 0.42, "effective_density_of_conduction_states_at_300_K_per_cm3": 6.9e+18, "conduction_bottom_at": "Γ", "distance_to_the_next_conduction_band_eV": 2.14, "hole_mass_mₑ": 7.8, "hole_masses_by_direction_mₑ": {"at 7° from a": 5.0, "along b": 6.2, "at 7° from the normal to the ab plane": 41}, "hole_density_of_states_mass_mₑ": 8.0, "effective_density_of_valence_states_at_300_K_per_cm3": 5.7e+20, "valence_top_at": "zone-boundary point k = (0.5, 0, 0)", "distance_to_the_next_valence_band_eV": 0.0}, "structure": {"cell": {"a": 5.315, "b": 7.971, "c": 7.98, "beta": 90.33}, "sites": [["Sr", "2a", -0.0002, 0, 0.4043], ["Sr", "2a", 0.0168, 0.3218, 0.0779], ["Ga", "2a", 0.4714, 0.5239, 0.893], ["Ga", "2a", 0.4982, 0.6654, 0.2556], ["Si", "2a", 0.4515, 0.8078, 0.6088], ["O", "2a", 0.194, 0.0238, 0.1134], ["O", "2a", 0.2477, 0.3069, 0.3954], ["O", "2a", 0.2985, 0.3342, 0.8189], ["O", "2a", 0.3015, 0.5823, 0.087], ["O", "2a", 0.3097, 0.7487, 0.433], ["O", "2a", 0.3195, 0.9904, 0.6499], ["O", "2a", 0.3288, 0.6826, 0.7486]], "relaxed_in": "r²SCAN", "starting_structure": "a guess, made by putting other elements into another crystal's structure, and relaxing or resizing it with learned potentials"}, "ground_state": {"method": "r²SCAN", "program": "dft", "energy_above_hull_meV_per_atom": 0, "magnetic_order": "none"}, "run_times": {"this_property": ["r²SCAN single point with band energies, 6 runs (24 atoms, 24 k-points): from 19 s (bands at 53 k-points) to 54 s (bands at 320 k-points) on 16 vCPUs (AMD EPYC), summing to 3.5 min.", "BoltzTraP2, band interpolation and Boltzmann transport (24 atoms, 6 bands, 552 irreducible k-points): 18 s on 4 vCPUs (AMD EPYC).", "Together these used 58 vCPU-minutes."]}}